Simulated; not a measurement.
{"series": "Thermal ALD from [CuI]3 and Al(CH3CH(CH2)CH3)3", "what_changes": "the film or its face", "about": "These values are gathered from the members' own records, and the series may have further members that aren't given here. A pair of members is compared in the methods that have both. The methods disagree on it if two put it in opposite orders, each by more than any stated margin, and it's otherwise too close to tell if one is within that margin. Signs are counted likewise. A percentage is null where the mean size is within the margin. Agreement between methods doesn't show that they're right.", "quantities": [{"quantity": "the lowest temperature at which the film grows, limited or not, in K", "methods_and_checks": ["Our own mean-field simulations of thermal ALD on one face of the film, every 25 °C from 50 to 650 °C, with rate constants from plane-wave DFT: rev-vdW-DF2's structures and vibrations, and each functional's single points. Doses are 10 Pa of the precursor for 2 s and 100 Pa of each co-reactant for 10 s. optB88-vdW is close kin to rev-vdW-DF2, and RPBE has no dispersion, which can give a molecule a false barrier to landing. The model has only the film's own surface and buries free carbon only where a quantity says so, so it can miss the decomposition that ends a real window. It assumes that by-products never return, so that an uphill cycle can run, that a dose of Si or B limits itself, and that just one layer of a compound film can react in a cycle, and mixes freely. It also assumes that H and a co-reactant's own species don't crowd the precursor's, though in DFT's layers they do. Many windows rest on that, so a note gives rev-vdW-DF2's value with shared crowding where it differs. Each cycle has its own list of steps, whose choice can change a carbon-bearing precursor's growth hundreds of times, and decide whether there is any. A full layer can jam, since a step's products need their whole size in it, which can give a false lack of growth. Growth can be very sensitive to those sizes: making one residue 7% smaller cut one cycle's a hundredfold, and giving fragments that differ only in H their own sizes, in place of one, moved some onsets by over 200 K, in several functionals alike. Growth counts as the film's where it's near its composition, the precursor doesn't go on depositing with its residues, and no one foreign solid stays favoured, with over one atom a nm² of its foreign elements on the face, through all the doses (in unlimited growth, the precursor's) of the last cycle, or of most of the last ones where they swing. One usually is after some dose, so a real film may be impure. Growth doesn't count as self-limited where a longer dose of the precursor, or of a co-reactant with Al or Zn, was found to raise the deposit steeply, to several layers. All four functionals put every checked deposition from a halide, a carbonyl or RuO4 too far uphill, by about half of its enthalpy's mean size, so a lack of growth, or etching, may be false even where they agree. This model missed our pass mark against published processes (70% of each outcome right, and temperatures within 50 K, better than guessing their median and 75% in order). So did an earlier version, whose cases guided its changes. It ran at its own doses, on flat faces, and is fitted to no case, but wasn't built blind to any. Growth counted, self-limited or not, at any temperature that the paper tried, unless one foreign solid stayed favoured. The figures are rev-vdW-DF2's. Its new cases are too few for a pass. Of 6 processes that grew the metal, it grew it in 3, but all of those are just old cases with one more dose. In 6 that grew an oxide or a nitride, it grew no metal, but nothing else either. For 7 precursors, its temperatures of decomposition were a mean 219 K from the published ones (42% of the absolute temperature; +162 K with its sign), or 120 K (23%; +40 K) if their carbon can become graphite, against 85 K for guessing their median. Many of the published ones are only upper bounds, and one is disputed. On the old cases, which are no test of the changes, it grew the metal in 19 of the 24 that did (RPBE in 4, and rev-vdW-DF2 in 2 if every adsorbate crowds every other), and wrongly in 3 of the 11 that didn't. It was off by 78 K (16%; +58 K) in 18 lowest reported temperatures of growth, against 47 K for guessing, and by 267 K (50%; +255 K) in 8 of decomposition, or 126 K (24%; +37 K) with graphite, against 86 K. Temperatures outside 50 to 650 °C count as those ends, and without graphite 9 of the 15 precursors didn't decompose below 650 °C. Most of the processes that grew the metal burn the ligands of Ru, Rh or Ir, and none confirms the model's growth from a chloride, or of a silicide or an aluminide. The model also missed our pass mark on published processes for Co, Cu, Ni, Pt, W and four nitrides, with no silicide or aluminide among them. They were listed beforehand, but the model was then changed after runs on closely related cycles, and a few weren't calculated. In rev-vdW-DF2 it grew the metal in 13 of 15 that did (7 if every adsorbate crowds every other, and 4 in RPBE), though two of those were only a Cu precursor's own decomposition. The count stayed at 13 until more of nitrogen's steps were added, which made it 14, but that came after these results had been seen, so the gain is no test. It grew the metal in just 2 of 12 more that had been set aside as poorer tests. It grew a conducting nitride in 2 of 10 that did, and only from 450 °C. Of 28 that gave an oxide, another nitride or nothing, it wrongly grew the conductor in 11 (4 with that crowding), and nothing in 14. With O₂ or O₃ as the only co-reactant, all 12 processes of Co, Cu, Ni and W really gave oxides, but it gave the metal in 7. It was off by a mean 122 K (23% of the absolute temperature; +89 K with its sign) in 11 lowest reported temperatures of growth, most of all on the nitrides, against 79 K for guessing their median. In 11 temperatures of decomposition, many only bounds and none on Cu or Ni, it was off by 264 K (51%; +264 K), or 135 K (26%; +84 K) with graphite, against 66 K. Those figures count as 650 °C the 2 that didn't grow below that, and the 7 that didn't decompose (1 with graphite)."], "members": [{"member": "η₂-CuAl(001)", "note": "None up to 923 K in rev-vdW-DF2, optB88-vdW and RPBE. With shared crowding, 498 K. For this halide the functionals may err downhill. rev-vdW-DF2's enthalpy of 1/4 [CuI]4(g) → Cu(s) + 1/2 I2(g) at 25 °C is 0.16 eV, 62% under ωB97M-V's 0.42 (which uses the metal's measured sublimation), and optB88-vdW's is near it. So their growth, above all by the precursor alone, may be false or begin too cold. Any metal from the precursor by itself grows at this compound face's rates, though it would soon cover the face, so such growth may be false. AlI3 leaves as fast as its vapour pressure in the model allows at 75 to 100 °C in optB88-vdW. That rate is an upper bound, and the pressure can be several powers of ten off, so any etching, onset or end of growth there is unsure. In rev-vdW-DF2 CuI's dose is over 10,000 times its vapour pressure at 50 to 175 °C, so it would probably just condense there. The model doesn't let it, so any growth there may be false. At 75 °C in rev-vdW-DF2; 100 °C in r²SCAN+rVV10 the cycles don't settle, but swing, and their mean is given. Such swings need the model's uniform layer, and may not be real. In rev-vdW-DF2 at 50 to 200 °C a dose converts or removes nearly all of the main solid in the one layer within reach, so with a deeper reach it might go on.", "r²SCAN+rVV10": 373.0}, {"member": "θ-CuAl₂(001)", "note": "None up to 923 K in rev-vdW-DF2, optB88-vdW and RPBE. For this halide the functionals may err downhill. rev-vdW-DF2's enthalpy of 1/4 [CuI]4(g) → Cu(s) + 1/2 I2(g) at 25 °C is 0.16 eV, 62% under ωB97M-V's 0.42 (which uses the metal's measured sublimation), and optB88-vdW's is near it. So their growth, above all by the precursor alone, may be false or begin too cold. Any metal from the precursor by itself grows at this compound face's rates, though it would soon cover the face, so such growth may be false. AlI3 leaves as fast as its vapour pressure in the model allows at 50 to 100 °C in optB88-vdW. That rate is an upper bound, and the pressure can be several powers of ten off, so any etching, onset or end of growth there is unsure. In rev-vdW-DF2 CuI's dose is over 10,000 times its vapour pressure at 50 to 175 °C, so it would probably just condense there. The model doesn't let it, so any growth there may be false. At 50 °C in rev-vdW-DF2; 50 to 75 °C in optB88-vdW the cycles don't settle, but swing, and their mean is given. Such swings need the model's uniform layer, and may not be real. In rev-vdW-DF2 at 50 to 275 °C a dose converts or removes nearly all of the main solid in the one layer within reach, so with a deeper reach it might go on. Near or below the simulated amounts of Cu*, CH* and I*, DFT's layers rebuild the face or react, so their saturation is unsure, and a real face may go on reacting.", "r²SCAN+rVV10": 348.0}, {"member": "θ-CuAl₂(101)", "note": "None up to 923 K in optB88-vdW and RPBE. With shared crowding, none. The cycles already deposit from 448 K in rev-vdW-DF2 (solid CuI) and 448 K in optB88-vdW (solid CuI), and only the favouring of that solid keeps this from counting. How much of it would form wasn't calculated. For this halide the functionals may err downhill. rev-vdW-DF2's enthalpy of 1/4 [CuI]4(g) → Cu(s) + 1/2 I2(g) at 25 °C is 0.16 eV, 62% under ωB97M-V's 0.42 (which uses the metal's measured sublimation), and optB88-vdW's is near it. So their growth, above all by the precursor alone, may be false or begin too cold. Any metal from the precursor by itself grows at this compound face's rates, though it would soon cover the face, so such growth may be false. In rev-vdW-DF2 CuI's dose is over 10,000 times its vapour pressure at 50 to 175 °C, so it would probably just condense there. The model doesn't let it, so any growth there may be false. In rev-vdW-DF2 at 100 to 175 °C a dose converts or removes nearly all of the main solid in the one layer within reach, so with a deeper reach it might go on. Near or below the simulated amounts of Cu*, CH3CH(CH2)CH3* and I*, DFT's layers rebuild the face or react, so their saturation is unsure, and a real face may go on reacting.", "rev-vdW-DF2": 473.0, "r²SCAN+rVV10": 623.0}]}, {"quantity": "the lowest temperature at which the precursor by itself goes on depositing its metal, or a carbide, nitride, oxide or phosphide of it, in K", "methods_and_checks": ["Our own mean-field simulations of thermal ALD on one face of the film, every 25 °C from 50 to 650 °C, with rate constants from plane-wave DFT: rev-vdW-DF2's structures and vibrations, and each functional's single points. Doses are 10 Pa of the precursor for 2 s and 100 Pa of each co-reactant for 10 s. optB88-vdW is close kin to rev-vdW-DF2, and RPBE has no dispersion, which can give a molecule a false barrier to landing. The model has only the film's own surface and buries free carbon only where a quantity says so, so it can miss the decomposition that ends a real window. It assumes that by-products never return, so that an uphill cycle can run, that a dose of Si or B limits itself, and that just one layer of a compound film can react in a cycle, and mixes freely. It also assumes that H and a co-reactant's own species don't crowd the precursor's, though in DFT's layers they do. Many windows rest on that, so a note gives rev-vdW-DF2's value with shared crowding where it differs. Each cycle has its own list of steps, whose choice can change a carbon-bearing precursor's growth hundreds of times, and decide whether there is any. A full layer can jam, since a step's products need their whole size in it, which can give a false lack of growth. Growth can be very sensitive to those sizes: making one residue 7% smaller cut one cycle's a hundredfold, and giving fragments that differ only in H their own sizes, in place of one, moved some onsets by over 200 K, in several functionals alike. Growth counts as the film's where it's near its composition, the precursor doesn't go on depositing with its residues, and no one foreign solid stays favoured, with over one atom a nm² of its foreign elements on the face, through all the doses (in unlimited growth, the precursor's) of the last cycle, or of most of the last ones where they swing. One usually is after some dose, so a real film may be impure. Growth doesn't count as self-limited where a longer dose of the precursor, or of a co-reactant with Al or Zn, was found to raise the deposit steeply, to several layers. All four functionals put every checked deposition from a halide, a carbonyl or RuO4 too far uphill, by about half of its enthalpy's mean size, so a lack of growth, or etching, may be false even where they agree. This model missed our pass mark against published processes (70% of each outcome right, and temperatures within 50 K, better than guessing their median and 75% in order). So did an earlier version, whose cases guided its changes. It ran at its own doses, on flat faces, and is fitted to no case, but wasn't built blind to any. Growth counted, self-limited or not, at any temperature that the paper tried, unless one foreign solid stayed favoured. The figures are rev-vdW-DF2's. Its new cases are too few for a pass. Of 6 processes that grew the metal, it grew it in 3, but all of those are just old cases with one more dose. In 6 that grew an oxide or a nitride, it grew no metal, but nothing else either. For 7 precursors, its temperatures of decomposition were a mean 219 K from the published ones (42% of the absolute temperature; +162 K with its sign), or 120 K (23%; +40 K) if their carbon can become graphite, against 85 K for guessing their median. Many of the published ones are only upper bounds, and one is disputed. On the old cases, which are no test of the changes, it grew the metal in 19 of the 24 that did (RPBE in 4, and rev-vdW-DF2 in 2 if every adsorbate crowds every other), and wrongly in 3 of the 11 that didn't. It was off by 78 K (16%; +58 K) in 18 lowest reported temperatures of growth, against 47 K for guessing, and by 267 K (50%; +255 K) in 8 of decomposition, or 126 K (24%; +37 K) with graphite, against 86 K. Temperatures outside 50 to 650 °C count as those ends, and without graphite 9 of the 15 precursors didn't decompose below 650 °C. Most of the processes that grew the metal burn the ligands of Ru, Rh or Ir, and none confirms the model's growth from a chloride, or of a silicide or an aluminide. The model also missed our pass mark on published processes for Co, Cu, Ni, Pt, W and four nitrides, with no silicide or aluminide among them. They were listed beforehand, but the model was then changed after runs on closely related cycles, and a few weren't calculated. In rev-vdW-DF2 it grew the metal in 13 of 15 that did (7 if every adsorbate crowds every other, and 4 in RPBE), though two of those were only a Cu precursor's own decomposition. The count stayed at 13 until more of nitrogen's steps were added, which made it 14, but that came after these results had been seen, so the gain is no test. It grew the metal in just 2 of 12 more that had been set aside as poorer tests. It grew a conducting nitride in 2 of 10 that did, and only from 450 °C. Of 28 that gave an oxide, another nitride or nothing, it wrongly grew the conductor in 11 (4 with that crowding), and nothing in 14. With O₂ or O₃ as the only co-reactant, all 12 processes of Co, Cu, Ni and W really gave oxides, but it gave the metal in 7. It was off by a mean 122 K (23% of the absolute temperature; +89 K with its sign) in 11 lowest reported temperatures of growth, most of all on the nitrides, against 79 K for guessing their median. In 11 temperatures of decomposition, many only bounds and none on Cu or Ni, it was off by 264 K (51%; +264 K), or 135 K (26%; +84 K) with graphite, against 66 K. Those figures count as 650 °C the 2 that didn't grow below that, and the 7 that didn't decompose (1 with graphite)."], "members": [{"member": "η₂-CuAl(001)", "note": "For this halide the functionals may err downhill. rev-vdW-DF2's enthalpy of 1/4 [CuI]4(g) → Cu(s) + 1/2 I2(g) at 25 °C is 0.16 eV, 62% under ωB97M-V's 0.42 (which uses the metal's measured sublimation), and optB88-vdW's is near it. So their growth, above all by the precursor alone, may be false or begin too cold. Any metal from the precursor by itself grows at this compound face's rates, though it would soon cover the face, so such growth may be false. In rev-vdW-DF2 CuI's dose is over 10,000 times its vapour pressure at 50 to 175 °C, so it would probably just condense there. The model doesn't let it, so any growth there may be false.", "rev-vdW-DF2": 348.0, "r²SCAN+rVV10": 398.0, "optB88-vdW": 373.0, "RPBE": 498.0}, {"member": "θ-CuAl₂(001)", "note": "For this halide the functionals may err downhill. rev-vdW-DF2's enthalpy of 1/4 [CuI]4(g) → Cu(s) + 1/2 I2(g) at 25 °C is 0.16 eV, 62% under ωB97M-V's 0.42 (which uses the metal's measured sublimation), and optB88-vdW's is near it. So their growth, above all by the precursor alone, may be false or begin too cold. Any metal from the precursor by itself grows at this compound face's rates, though it would soon cover the face, so such growth may be false. In rev-vdW-DF2 CuI's dose is over 10,000 times its vapour pressure at 50 to 175 °C, so it would probably just condense there. The model doesn't let it, so any growth there may be false. Near or below the simulated amounts of Cu* and I*, DFT's layers rebuild the face or react, so their saturation is unsure, and a real face may go on reacting.", "rev-vdW-DF2": 398.0, "r²SCAN+rVV10": 498.0, "optB88-vdW": 398.0, "RPBE": 498.0}, {"member": "θ-CuAl₂(101)", "note": "Perhaps lower in rev-vdW-DF2 and r²SCAN+rVV10. For this halide the functionals may err downhill. rev-vdW-DF2's enthalpy of 1/4 [CuI]4(g) → Cu(s) + 1/2 I2(g) at 25 °C is 0.16 eV, 62% under ωB97M-V's 0.42 (which uses the metal's measured sublimation), and optB88-vdW's is near it. So their growth, above all by the precursor alone, may be false or begin too cold. Any metal from the precursor by itself grows at this compound face's rates, though it would soon cover the face, so such growth may be false. In rev-vdW-DF2 CuI's dose is over 10,000 times its vapour pressure at 50 to 175 °C, so it would probably just condense there. The model doesn't let it, so any growth there may be false. Near or below the simulated amounts of Cu* and I*, DFT's layers rebuild the face or react, so their saturation is unsure, and a real face may go on reacting.", "rev-vdW-DF2": 323.0, "r²SCAN+rVV10": 323.0, "optB88-vdW": 348.0, "RPBE": 498.0}], "agreement": {"margin": 25.0, "all methods but RPBE": {"on_each_member's_sign": {"agree": 3, "disagree": 0}, "on_each_pair's_order": {"agree": 1, "disagree": 0, "too_close_to_tell": 2}}, "all methods": {"on_each_member's_sign": {"agree": 3, "disagree": 0}, "on_each_pair's_order": {"agree": 0, "disagree": 0, "too_close_to_tell": 3}}, "r²SCAN+rVV10 against rev-vdW-DF2": {"on_each_member's_sign": {"agree": 3, "disagree": 0}, "on_each_pair's_order": {"agree": 2, "disagree": 0, "too_close_to_tell": 1}, "mean_difference": 50.0, "mean_absolute_difference_as_percent_of_the_mean_size": 14.0, "mean_absolute_difference_in_changes_between_members_as_percent_of_their_mean_size": 133.3}, "optB88-vdW against rev-vdW-DF2": {"on_each_member's_sign": {"agree": 3, "disagree": 0}, "on_each_pair's_order": {"agree": 1, "disagree": 0, "too_close_to_tell": 2}, "mean_difference": 16.7, "mean_absolute_difference_as_percent_of_the_mean_size": 4.7, "mean_absolute_difference_in_changes_between_members_as_percent_of_their_mean_size": 33.3}, "RPBE against rev-vdW-DF2": {"on_each_member's_sign": {"agree": 3, "disagree": 0}, "on_each_pair's_order": {"agree": 0, "disagree": 0, "too_close_to_tell": 3}, "mean_difference": 142.0, "mean_absolute_difference_as_percent_of_the_mean_size": 39.8, "mean_absolute_difference_in_changes_between_members_as_percent_of_their_mean_size": 100.0}}}, {"quantity": "the width of the film's window of self-limited growth up to 400 °C, in K (25 for each temperature in it)", "methods_and_checks": ["Our own mean-field simulations of thermal ALD on one face of the film, every 25 °C from 50 to 650 °C, with rate constants from plane-wave DFT: rev-vdW-DF2's structures and vibrations, and each functional's single points. Doses are 10 Pa of the precursor for 2 s and 100 Pa of each co-reactant for 10 s. optB88-vdW is close kin to rev-vdW-DF2, and RPBE has no dispersion, which can give a molecule a false barrier to landing. The model has only the film's own surface and buries free carbon only where a quantity says so, so it can miss the decomposition that ends a real window. It assumes that by-products never return, so that an uphill cycle can run, that a dose of Si or B limits itself, and that just one layer of a compound film can react in a cycle, and mixes freely. It also assumes that H and a co-reactant's own species don't crowd the precursor's, though in DFT's layers they do. Many windows rest on that, so a note gives rev-vdW-DF2's value with shared crowding where it differs. Each cycle has its own list of steps, whose choice can change a carbon-bearing precursor's growth hundreds of times, and decide whether there is any. A full layer can jam, since a step's products need their whole size in it, which can give a false lack of growth. Growth can be very sensitive to those sizes: making one residue 7% smaller cut one cycle's a hundredfold, and giving fragments that differ only in H their own sizes, in place of one, moved some onsets by over 200 K, in several functionals alike. Growth counts as the film's where it's near its composition, the precursor doesn't go on depositing with its residues, and no one foreign solid stays favoured, with over one atom a nm² of its foreign elements on the face, through all the doses (in unlimited growth, the precursor's) of the last cycle, or of most of the last ones where they swing. One usually is after some dose, so a real film may be impure. Growth doesn't count as self-limited where a longer dose of the precursor, or of a co-reactant with Al or Zn, was found to raise the deposit steeply, to several layers. All four functionals put every checked deposition from a halide, a carbonyl or RuO4 too far uphill, by about half of its enthalpy's mean size, so a lack of growth, or etching, may be false even where they agree. This model missed our pass mark against published processes (70% of each outcome right, and temperatures within 50 K, better than guessing their median and 75% in order). So did an earlier version, whose cases guided its changes. It ran at its own doses, on flat faces, and is fitted to no case, but wasn't built blind to any. Growth counted, self-limited or not, at any temperature that the paper tried, unless one foreign solid stayed favoured. The figures are rev-vdW-DF2's. Its new cases are too few for a pass. Of 6 processes that grew the metal, it grew it in 3, but all of those are just old cases with one more dose. In 6 that grew an oxide or a nitride, it grew no metal, but nothing else either. For 7 precursors, its temperatures of decomposition were a mean 219 K from the published ones (42% of the absolute temperature; +162 K with its sign), or 120 K (23%; +40 K) if their carbon can become graphite, against 85 K for guessing their median. Many of the published ones are only upper bounds, and one is disputed. On the old cases, which are no test of the changes, it grew the metal in 19 of the 24 that did (RPBE in 4, and rev-vdW-DF2 in 2 if every adsorbate crowds every other), and wrongly in 3 of the 11 that didn't. It was off by 78 K (16%; +58 K) in 18 lowest reported temperatures of growth, against 47 K for guessing, and by 267 K (50%; +255 K) in 8 of decomposition, or 126 K (24%; +37 K) with graphite, against 86 K. Temperatures outside 50 to 650 °C count as those ends, and without graphite 9 of the 15 precursors didn't decompose below 650 °C. Most of the processes that grew the metal burn the ligands of Ru, Rh or Ir, and none confirms the model's growth from a chloride, or of a silicide or an aluminide. The model also missed our pass mark on published processes for Co, Cu, Ni, Pt, W and four nitrides, with no silicide or aluminide among them. They were listed beforehand, but the model was then changed after runs on closely related cycles, and a few weren't calculated. In rev-vdW-DF2 it grew the metal in 13 of 15 that did (7 if every adsorbate crowds every other, and 4 in RPBE), though two of those were only a Cu precursor's own decomposition. The count stayed at 13 until more of nitrogen's steps were added, which made it 14, but that came after these results had been seen, so the gain is no test. It grew the metal in just 2 of 12 more that had been set aside as poorer tests. It grew a conducting nitride in 2 of 10 that did, and only from 450 °C. Of 28 that gave an oxide, another nitride or nothing, it wrongly grew the conductor in 11 (4 with that crowding), and nothing in 14. With O₂ or O₃ as the only co-reactant, all 12 processes of Co, Cu, Ni and W really gave oxides, but it gave the metal in 7. It was off by a mean 122 K (23% of the absolute temperature; +89 K with its sign) in 11 lowest reported temperatures of growth, most of all on the nitrides, against 79 K for guessing their median. In 11 temperatures of decomposition, many only bounds and none on Cu or Ni, it was off by 264 K (51%; +264 K), or 135 K (26%; +84 K) with graphite, against 66 K. Those figures count as 650 °C the 2 that didn't grow below that, and the 7 that didn't decompose (1 with graphite)."], "members": [{"member": "η₂-CuAl(001)", "note": "For this halide the functionals may err downhill. rev-vdW-DF2's enthalpy of 1/4 [CuI]4(g) → Cu(s) + 1/2 I2(g) at 25 °C is 0.16 eV, 62% under ωB97M-V's 0.42 (which uses the metal's measured sublimation), and optB88-vdW's is near it. So their growth, above all by the precursor alone, may be false or begin too cold. Any metal from the precursor by itself grows at this compound face's rates, though it would soon cover the face, so such growth may be false. AlI3 leaves as fast as its vapour pressure in the model allows at 75 to 100 °C in optB88-vdW. That rate is an upper bound, and the pressure can be several powers of ten off, so any etching, onset or end of growth there is unsure. In rev-vdW-DF2 CuI's dose is over 10,000 times its vapour pressure at 50 to 175 °C, so it would probably just condense there. The model doesn't let it, so any growth there may be false. At 75 °C in rev-vdW-DF2; 100 °C in r²SCAN+rVV10 the cycles don't settle, but swing, and their mean is given. Such swings need the model's uniform layer, and may not be real. In rev-vdW-DF2 at 50 to 200 °C a dose converts or removes nearly all of the main solid in the one layer within reach, so with a deeper reach it might go on.", "rev-vdW-DF2": 0.0, "r²SCAN+rVV10": 0.0, "optB88-vdW": 0.0, "RPBE": 0.0}, {"member": "θ-CuAl₂(001)", "note": "For this halide the functionals may err downhill. rev-vdW-DF2's enthalpy of 1/4 [CuI]4(g) → Cu(s) + 1/2 I2(g) at 25 °C is 0.16 eV, 62% under ωB97M-V's 0.42 (which uses the metal's measured sublimation), and optB88-vdW's is near it. So their growth, above all by the precursor alone, may be false or begin too cold. Any metal from the precursor by itself grows at this compound face's rates, though it would soon cover the face, so such growth may be false. AlI3 leaves as fast as its vapour pressure in the model allows at 50 to 100 °C in optB88-vdW. That rate is an upper bound, and the pressure can be several powers of ten off, so any etching, onset or end of growth there is unsure. In rev-vdW-DF2 CuI's dose is over 10,000 times its vapour pressure at 50 to 175 °C, so it would probably just condense there. The model doesn't let it, so any growth there may be false. At 50 °C in rev-vdW-DF2; 50 to 75 °C in optB88-vdW the cycles don't settle, but swing, and their mean is given. Such swings need the model's uniform layer, and may not be real. In rev-vdW-DF2 at 50 to 275 °C a dose converts or removes nearly all of the main solid in the one layer within reach, so with a deeper reach it might go on. Near or below the simulated amounts of Cu*, CH* and I*, DFT's layers rebuild the face or react, so their saturation is unsure, and a real face may go on reacting.", "rev-vdW-DF2": 0.0, "r²SCAN+rVV10": 0.0, "optB88-vdW": 0.0, "RPBE": 0.0}, {"member": "θ-CuAl₂(101)", "note": "For this halide the functionals may err downhill. rev-vdW-DF2's enthalpy of 1/4 [CuI]4(g) → Cu(s) + 1/2 I2(g) at 25 °C is 0.16 eV, 62% under ωB97M-V's 0.42 (which uses the metal's measured sublimation), and optB88-vdW's is near it. So their growth, above all by the precursor alone, may be false or begin too cold. Any metal from the precursor by itself grows at this compound face's rates, though it would soon cover the face, so such growth may be false. In rev-vdW-DF2 CuI's dose is over 10,000 times its vapour pressure at 50 to 175 °C, so it would probably just condense there. The model doesn't let it, so any growth there may be false. In rev-vdW-DF2 at 100 to 175 °C a dose converts or removes nearly all of the main solid in the one layer within reach, so with a deeper reach it might go on. Near or below the simulated amounts of Cu*, CH3CH(CH2)CH3* and I*, DFT's layers rebuild the face or react, so their saturation is unsure, and a real face may go on reacting.", "rev-vdW-DF2": 0.0, "r²SCAN+rVV10": 0.0, "optB88-vdW": 0.0, "RPBE": 0.0}], "agreement": {"margin": 25.0, "all methods but RPBE": {"on_each_member's_sign": {"agree": 0, "disagree": 0, "too_close_to_tell": 3}, "on_each_pair's_order": {"agree": 0, "disagree": 0, "too_close_to_tell": 3}}, "all methods": {"on_each_member's_sign": {"agree": 0, "disagree": 0, "too_close_to_tell": 3}, "on_each_pair's_order": {"agree": 0, "disagree": 0, "too_close_to_tell": 3}}, "r²SCAN+rVV10 against rev-vdW-DF2": {"on_each_member's_sign": {"agree": 0, "disagree": 0, "too_close_to_tell": 3}, "on_each_pair's_order": {"agree": 0, "disagree": 0, "too_close_to_tell": 3}, "mean_difference": 0.0, "mean_absolute_difference_as_percent_of_the_mean_size": null, "mean_absolute_difference_in_changes_between_members_as_percent_of_their_mean_size": null}, "optB88-vdW against rev-vdW-DF2": {"on_each_member's_sign": {"agree": 0, "disagree": 0, "too_close_to_tell": 3}, "on_each_pair's_order": {"agree": 0, "disagree": 0, "too_close_to_tell": 3}, "mean_difference": 0.0, "mean_absolute_difference_as_percent_of_the_mean_size": null, "mean_absolute_difference_in_changes_between_members_as_percent_of_their_mean_size": null}, "RPBE against rev-vdW-DF2": {"on_each_member's_sign": {"agree": 0, "disagree": 0, "too_close_to_tell": 3}, "on_each_pair's_order": {"agree": 0, "disagree": 0, "too_close_to_tell": 3}, "mean_difference": 0.0, "mean_absolute_difference_as_percent_of_the_mean_size": null, "mean_absolute_difference_in_changes_between_members_as_percent_of_their_mean_size": null}}}]}